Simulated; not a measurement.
{"film": "amorphous In–Zn oxide (In:Zn = 1:3)", "defect": "one added O", "series": "Added O atoms in amorphous In–Zn oxide (In:Zn = 1:3), from site to site", "method": "Plane-wave PAW DFT in our DFT code, at the one k-point (¼, ¼, ¼) and at the film's own fixed lattice. r²SCAN found the structures, with the middle of a smooth cutoff at 330 eV in the searches and then at 540 eV. HSE06, DD-PBE0 and HISS are single points at those structures, at 510 eV. DD-PBE0 has 1/ε∞ = 0.252 of exact exchange, by the film's calculated ε∞, and HISS is a double range-separated hybrid. An even number of electrons was relaxed without spin, and then tested for a lower magnetic state in r²SCAN, but in the hybrids only at a peroxide's saddles with a narrow gap. \"HSE06, relaxed\" is no single point, but has each structure converged again in HSE06. At each charge DFT relaxed starting structures about the site. Where a first round of those gave a form of the wanted sort, with an even number of electrons, a learned potential proposed more. The lowest form of that sort was taken, which needn't be the lowest in the cell. Where hops were searched, it then settled, step by step, into any lower minimum that it reaches with its charge kept, either over less than 0.2 eV or, if that minimum is no hop away, by a way no higher than its lowest hop. The film wasn't annealed about it. At −2 the added O is an oxide ion like the rest, and is taken to be the one that is left over when all O are matched to the perfect film's sites by the least movement. At 0 two O are bonded, as a peroxide. The first starts lay within about 3.5 Å of the chosen O, and were followed wherever they relaxed to. The charge −1, which has one hole within 4.2 Å of the added O, was searched from their forms. A single hole counts as trapped if two atoms have at least 0.45 of its spin in r²SCAN, by Hirshfeld's moments. r²SCAN tends to spread a hole, and to distort the film too little about it. It may find none where a hybrid would, and the hybrids' single points may bind one too weakly. That, or a missed form, would make the correlation energy U too low. So a hole was also relaxed in HSE06 directly, with the metals pushed back from one O near the defect, and the spin set there. It began from r²SCAN's lowest minimum, or from the form with no hole, and r²SCAN's starts may include its result. In \"HSE06, relaxed\", levels and comparisons between sites take the lower of the two forms, unless that hole went over 4.2 Å away. Where it's over 0.1 eV the lower, those comparisons leave out the other methods' values that involve this charge, as a film's means always do. They leave out those values in every method where HSE06's hole didn't stay at the defect, and r²SCAN's lies over 0.2 eV above one that spread or went elsewhere. A hop moves the defect by over 1.5 Å, or changes which anions are bonded to each other. It keeps its charge all the way, and in r²SCAN has a barrier back of at least 0.15 eV. Ways on which the charge leaves for a band weren't aimed at, and don't count. An oxide ion often moves by pushing on the next, so any O within 3 Å of it may make that move. But where the spare's own place moves no more than 1.5 Å, it's called a rearrangement, and isn't ranked among the ion's hops. A peroxide's paths were searched without spin, so a lower one on which its two holes part would be missed. A hop's barrier is r²SCAN's highest saddle over the start, with no zero-point energy or correction for images. Where it has several, those within 0.1 eV of that one were tested too, and some lower ones, as where its prefactor is large. So was every saddle at which a peroxide's bond is over 1.6 Å long, or shared with a third O, as the hybrids raise those. Its rate adds the waiting time over any of them that lengthens the wait by a quarter or more in some method. An untested one may still be the slowest. A rate is along that one way, and counts no time in any minimum but the start. A hop's end may fall further. A single hop may be undone, so these aren't the activation energies of diffusion. Climbing-image nudged elastic bands (NEBs) ran towards the likeliest neighbouring minima. A saddle was sought at each hump, and any that converged was relaxed down both sides, until saddles, or NEBs with no hump, joined the two ends, or a few rounds had run. The lowest hops found are given, with each sort of end in turn. Rates are from harmonic transition-state theory with quantum modes and no thermal expansion, times Skodje and Truhlar's tunnelling factor for a parabolic barrier. A prefactor is one saddle's rate divided by exp(−barrier/kT), so it includes the zero-point energy, which the barrier leaves out. Every method's rate has r²SCAN's prefactor, in which any other mode within 15 cm⁻¹ of zero counts as 15. The modes are the whole cell's, at the lower cutoff. Structures and charges are r²SCAN's. A way that was still unjoined after a few rounds of NEBs was dropped, unless those put it under every joined hop, in which case more were run. In, Ga and Zn count as bonded to O, F or N within 2.65, 2.35 and 2.5 Å, and to Cl within 0.35 more. Two anions are bonded within 2.1 Å, or 2.3 with Cl. A metal's count of O leaves out an added O₂. Its bond to O is broken or made if it passes that length by 0.15 Å on both sides.", "film's_making": "The film is modelled by 7 cubic, periodic and stoichiometric cells of 153 atoms, with no surface and no hydrogen of their own. A learned potential cooled each from a melt, at 30 K/ps from 1,900 to 700 K, at no pressure. Most compositions were cooled more slowly, but those like this one then tend to crystallise. 3 more of this film's cells were dropped for beginning to crystallise. r²SCAN relaxed the cells to zero pressure, though a cube keeps a shear stress of about 1 GPa, and aged them: it put a vacancy (neutral, and +2) or a proton at each O, or a hydride beside each metal atom, relaxed, undid that and relaxed again, and kept any form that was over 0.04 eV lower with no O–O or metal–metal bond. A wider search can still find lower ones. A sputtered or ALD film isn't made so, and its structure may differ.", "known_errors": "At 14 sites of seven such defects in two compositions, r²SCAN's search was repeated with about twice the starts and paths. Two, of F and Cl in an O's place, found lower starts and hadn't ended. Of the others' 14 lowest barriers, eight stayed within 0.05 eV, and six fell, by 3 to 23%, so a lower hop is often missed. Converged again in cells four times as large, in r²SCAN at the lower cutoff, 13 barriers moved by 0.06 eV (root mean square; 4% of their mean), and one of them by about 20%. Another, which moves 26 atoms, didn't converge there. At the same structures, 94 r²SCAN barriers, none of them O₂'s, differed in VASP by 0.05 eV (root mean square; 4% of their mean), and the oxide ion's by 9%. Against the RPA at the same structures, 131 barriers of F, Cl, N₂ and the oxide ion differed by 8% in r²SCAN, 4% in HSE06, 5% in DD-PBE0 and 14% in HISS (root mean squares, over their mean of 1.3 eV). But 31 of a peroxide were on average 5% under the RPA's in r²SCAN, and 28% over it in HSE06, 33% in DD-PBE0 and 55% in HISS. These defects' prefactors weren't tested, and nor was the harmonic approximation.", "lab_check": "We know of no measured barrier or rate that is surely this defect's, so these values are unchecked.", "cell": {"atoms": "In18 Zn54 O81", "side_Å": 12.46, "film's_density_g/cm³": 6.03}, "site": "cell 6, site 104, an O that was chosen at random, apart from its cell's others", "charges": [{"charge": "−2", "start": {"it_is": "an oxide ion", "its_anions": [{"atom": "O", "its_metals_(and_how_many_O_each_has)": "Zn at 1.93 Å (4 O), Zn at 1.98 Å (5 O), Zn at 2.00 Å (4 O), Zn at 2.12 Å (5 O)", "Bader_charge_e": -1.27}]}, "other_charges'_lowest_forms,_with_electrons_at_the_conduction_edge": {"0": {"away_Å": 4.9, "over_this_start,_with_that_move_but_no_barrier_eV": {"r²SCAN": 1.05, "HSE06": 1.3, "DD-PBE0": 1.93, "HISS": 2.03, "HSE06, relaxed": 1.34}}, "−1": {"away_Å": 3.0, "over_this_start,_with_that_move_but_no_barrier_eV": {"r²SCAN": 0.51, "HSE06": 0.91, "DD-PBE0": 1.22, "HISS": 1.34, "HSE06, relaxed": 0.91}}}, "search": "22 relaxations at neighbouring places, 21 NEBs and 23 saddles, some of which may be the same", "hops": [{"hop": "the spare oxide ion moves on", "the_spare's_place_moves,_whichever_O_takes_it,_by_Å": 2.18, "saddles_on_the_way": 2, "film's_change": {"furthest_move": "O by 2.18 Å", "move_over_0.5_Å": "3 O and 2 Zn", "bonds_broken": "4 Zn–O", "bonds_made": "1 In–O and 4 Zn–O"}, "saddle": {"its_unstable_mode_moves_most": "O", "moving_O's_metals": "Zn at 1.92 Å (4 O), Zn at 2.00 Å (4 O), Zn at 2.10 Å (5 O), Zn at 2.31 Å (5 O)", "atoms_within_3.5_Å_of_the_moving_O_xyz": "O 0.00 0.00 0.00; Zn -1.66 -0.95 -0.19; Zn 0.40 -0.58 -1.87; Zn -0.43 1.14 1.71; Zn -0.27 2.05 -1.03; Zn 0.18 -2.22 1.54; O -0.58 -0.75 2.58; O -1.36 2.41 0.53; O -0.63 -2.23 -1.72; O -0.25 1.06 -2.86; O 2.26 -0.34 -2.13; O 1.44 1.67 2.30; O -2.72 -0.41 -1.71; In 2.38 -0.25 2.23; O 1.53 2.84 -0.76; O 3.09 -1.38 0.52; Zn 2.70 1.51 -1.49; O -2.69 -2.03 0.94", "imaginary_wavenumber_cm⁻¹": 83}, "end": {"it_is": "an oxide ion", "its_anions": [{"atom": "O", "its_metals_(and_how_many_O_each_has)": "Zn at 2.03 Å (4 O), Zn at 2.11 Å (5 O), Zn at 2.11 Å (5 O), Zn at 2.15 Å (5 O), In at 2.27 Å (6 O)", "Bader_charge_e": -1.31}]}, "end_over_the_start_eV": {"r²SCAN": 0.38, "HSE06": 0.35, "DD-PBE0": 0.35, "HISS": 0.27, "HSE06, relaxed": 0.35}, "barrier_eV": {"r²SCAN": 0.61, "HSE06": 0.64, "DD-PBE0": 0.64, "HISS": 0.67, "HSE06, relaxed": 0.64}, "barrier's_range_across_methods": {"eV": 0.06, "percent_of_their_mean": 9}, "zero-point_change_eV": -0.01, "rates": {"100 °C": {"prefactor_THz": 6.6, "log10_of_the_rate_per_second": {"r²SCAN": 4.6, "HSE06": 4.2, "DD-PBE0": 4.2, "HISS": 3.8, "HSE06, relaxed": 4.2}, "range_in_decades": 0.8}, "250 °C": {"prefactor_THz": 6.6, "log10_of_the_rate_per_second": {"r²SCAN": 6.9, "HSE06": 6.7, "DD-PBE0": 6.7, "HISS": 6.4, "HSE06, relaxed": 6.7}, "range_in_decades": 0.5}, "400 °C": {"prefactor_THz": 6.7, "log10_of_the_rate_per_second": {"r²SCAN": 8.3, "HSE06": 8.1, "DD-PBE0": 8.0, "HISS": 7.8, "HSE06, relaxed": 8.0}, "range_in_decades": 0.4}}}, {"hop": "the spare oxide ion moves on", "the_spare's_place_moves,_whichever_O_takes_it,_by_Å": 1.53, "saddles_on_the_way": 1, "film's_change": {"furthest_move": "O by 1.53 Å", "move_over_0.5_Å": "2 O and 1 Zn", "bonds_broken": "3 Zn–O", "bonds_made": "2 In–O and 2 Zn–O"}, "saddle": {"its_unstable_mode_moves_most": "O", "moving_O's_metals": "Zn at 1.95 Å (4 O), Zn at 1.97 Å (5 O), Zn at 2.25 Å (5 O), In at 2.54 Å (5 O)", "atoms_within_3.5_Å_of_the_moving_O_xyz": "O 0.00 0.00 0.00; Zn 0.45 -1.83 -0.52; Zn -0.67 1.22 1.40; Zn 1.84 -0.32 1.26; In -2.46 -0.51 0.33; Zn 2.06 0.65 -1.43; O 2.35 -1.09 -0.55; O -1.40 -0.79 2.11; O -1.46 2.26 -0.25; O 0.99 1.11 2.45; O -0.31 -1.90 -2.30; O -2.74 -0.30 -1.77; Zn -2.02 1.65 -1.99; O -0.24 -3.34 0.42; Zn 0.19 -0.43 -3.37; Zn 0.07 3.39 -0.71; O 1.53 2.51 -1.88", "imaginary_wavenumber_cm⁻¹": 134}, "end": {"it_is": "an oxide ion", "its_anions": [{"atom": "O", "its_metals_(and_how_many_O_each_has)": "Zn at 1.94 Å (4 O), Zn at 1.95 Å (5 O), In at 2.13 Å (5 O), Zn at 2.25 Å (5 O)", "Bader_charge_e": -1.27}]}, "end_over_the_start_eV": {"r²SCAN": 0.86, "HSE06": 0.82, "DD-PBE0": 0.82, "HISS": 0.76}, "barrier_eV": {"r²SCAN": 1.14, "HSE06": 1.21, "DD-PBE0": 1.22, "HISS": 1.33, "HSE06, relaxed": 1.21}, "barrier's_range_across_methods": {"eV": 0.18, "percent_of_their_mean": 15}, "zero-point_change_eV": -0.04, "rates": {"100 °C": {"prefactor_THz": 67.0, "log10_of_the_rate_per_second": {"r²SCAN": -1.6, "HSE06": -2.6, "DD-PBE0": -2.7, "HISS": -4.1, "HSE06, relaxed": -2.6}, "range_in_decades": 2.5}, "250 °C": {"prefactor_THz": 62.0, "log10_of_the_rate_per_second": {"r²SCAN": 2.8, "HSE06": 2.1, "DD-PBE0": 2.0, "HISS": 1.0, "HSE06, relaxed": 2.1}, "range_in_decades": 1.8}, "400 °C": {"prefactor_THz": 59.0, "log10_of_the_rate_per_second": {"r²SCAN": 5.2, "HSE06": 4.7, "DD-PBE0": 4.6, "HISS": 3.8, "HSE06, relaxed": 4.7}, "range_in_decades": 1.4}}, "notes": ["At the end, relaxing in HSE06 led to another structure, with a move of 0.6 Å, so that has no value."]}], "barriers_of_the_other_hops_that_were_found,_in_r²SCAN_at_the_lower_cutoff_eV": [1.16, 1.19], "notes": ["In r²SCAN, another charge's lowest form lies under the top of every hop that was found, so it may sooner change its charge. Doing so in place may take more."]}, {"charge": "0", "start": {"it_is": "a peroxide ion", "bonds": ["O–O at 1.502 Å"], "its_anions": [{"atom": "O", "its_metals_(and_how_many_O_each_has)": "Zn at 2.12 Å (4 O), In at 2.16 Å (5 O)", "Bader_charge_e": -0.67}, {"atom": "O", "its_metals_(and_how_many_O_each_has)": "Zn at 1.99 Å (4 O), Zn at 2.04 Å (5 O), Zn at 2.13 Å (4 O)", "Bader_charge_e": -0.75}]}, "other_charges'_lowest_forms,_with_electrons_at_the_conduction_edge": {"−1": {"away_Å": 2.4, "over_this_start,_with_that_move_but_no_barrier_eV": {"r²SCAN": -0.55, "HSE06": -0.39, "DD-PBE0": -0.7, "HISS": -0.68, "HSE06, relaxed": -0.43}}, "−2": {"away_Å": 4.9, "over_this_start,_with_that_move_but_no_barrier_eV": {"r²SCAN": -1.05, "HSE06": -1.3, "DD-PBE0": -1.93, "HISS": -2.03, "HSE06, relaxed": -1.34}}}, "search": "36 relaxations at neighbouring places, 11 NEBs and 18 saddles, some of which may be the same", "hops": [{"hop": "the O–O bond passes to another pair of O", "saddles_on_the_way": 1, "film's_change": {"furthest_move": "O by 1.31 Å", "move_over_0.5_Å": "1 O", "bonds_broken": "1 Zn–O"}, "saddle": {"its_unstable_mode_moves_most": "O", "bonds": ["O–O at 1.982 Å", "O–O at 2.077 Å"], "its_anions": [{"atom": "O", "its_metals_(and_how_many_O_each_has)": "Zn at 1.98 Å (4 O), Zn at 1.99 Å (4 O), Zn at 1.99 Å (4 O), Zn at 2.42 Å (5 O)", "Bader_charge_e": -1.01}, {"atom": "O", "its_metals_(and_how_many_O_each_has)": "Zn at 2.13 Å (4 O), In at 2.30 Å (6 O), Zn at 2.34 Å (5 O)", "Bader_charge_e": -0.69}, {"atom": "O", "its_metals_(and_how_many_O_each_has)": "Zn at 1.97 Å (4 O), Zn at 1.98 Å (4 O), Zn at 2.07 Å (4 O), In at 2.29 Å (6 O)", "Bader_charge_e": -1.08}], "moving_O's_metals": "Zn at 2.13 Å (4 O), In at 2.30 Å (6 O), Zn at 2.34 Å (5 O)", "atoms_within_3.5_Å_of_the_moving_O_xyz": "O 0.00 0.00 0.00; O -1.64 1.08 -0.29; O 1.86 -0.93 0.12; Zn -0.82 -1.62 1.12; In 1.22 0.32 1.92; Zn -0.71 -0.05 -2.22; Zn -1.55 1.62 1.61; O 1.12 0.20 -2.52; O -1.71 -0.25 2.26; Zn 1.74 -1.47 -1.77; O 0.75 -1.78 2.28; Zn -2.94 -0.40 -0.53; O 0.27 2.28 2.03; O -1.80 -1.58 -1.92; Zn 1.59 2.03 -1.82; Zn -1.33 2.63 -1.50", "imaginary_wavenumber_cm⁻¹": 277}, "end": {"it_is": "a peroxide ion", "bonds": ["O–O at 1.531 Å"], "its_anions": [{"atom": "O", "its_metals_(and_how_many_O_each_has)": "Zn at 2.01 Å (4 O), Zn at 2.05 Å (4 O), Zn at 2.06 Å (4 O)", "Bader_charge_e": -0.76}, {"atom": "O", "its_metals_(and_how_many_O_each_has)": "Zn at 2.16 Å (4 O), Zn at 2.27 Å (4 O)", "Bader_charge_e": -0.68}]}, "end_over_the_start_eV": {"r²SCAN": 0.37, "HSE06": 0.46, "DD-PBE0": 0.46, "HISS": 0.55, "HSE06, relaxed": 0.46}, "barrier_eV": {"r²SCAN": 0.85, "HSE06": 1.36, "DD-PBE0": 1.38, "HISS": 1.73, "HSE06, relaxed": 1.34}, "barrier's_range_across_methods": {"eV": 0.88, "percent_of_their_mean": 66}, "zero-point_change_eV": -0.06, "rates": {"100 °C": {"prefactor_THz": 52.0, "log10_of_the_rate_per_second": {"r²SCAN": 2.3, "HSE06": -4.7, "DD-PBE0": -5.0, "HISS": -9.7, "HSE06, relaxed": -4.4}, "range_in_decades": 11.9}, "250 °C": {"prefactor_THz": 40.0, "log10_of_the_rate_per_second": {"r²SCAN": 5.4, "HSE06": 0.5, "DD-PBE0": 0.3, "HISS": -3.1, "HSE06, relaxed": 0.7}, "range_in_decades": 8.5}, "400 °C": {"prefactor_THz": 36.0, "log10_of_the_rate_per_second": {"r²SCAN": 7.2, "HSE06": 3.3, "DD-PBE0": 3.2, "HISS": 0.6, "HSE06, relaxed": 3.5}, "range_in_decades": 6.6}}, "notes": ["At the saddle, in HISS, it's at least partly spin-polarised, though the structure was found without spin."]}], "barriers_of_the_other_hops_that_were_found,_in_r²SCAN_at_the_lower_cutoff_eV": [1.72, 1.92], "notes": ["In r²SCAN, HSE06, DD-PBE0, HISS and relaxed HSE06, another charge's lowest form lies under the top of every hop that was found, so it may sooner change its charge in a film that has free electrons. Doing so in place may take more."]}], "note_on_the_runs": "A run of rough relaxations has up to four, with the time of all and the steps of the longest.", "run_times": ["rough r²SCAN relaxations of a search, in our DFT code, 15 runs (154 atoms): 183 to 1,793 s each on 4 vCPUs (AMD EPYC, AMD EPYC 9755, Intel Xeon).", "rough r²SCAN bands, with their saddles and descents, in our DFT code, 32 runs (154 atoms): 223 to 5,776 s each on 4 vCPUs (AMD EPYC, AMD EPYC 9755, Intel Xeon).", "r²SCAN saddle search and single point, in our DFT code, 3 runs (154 atoms): 209 to 383 s each on 8 vCPUs (AMD EPYC 9755).", "single points in HSE06, DD-PBE0, HISS, with the search for lower states, in our DFT code, 5 runs (154 atoms): 35 to 146 s each on one H100.", "HSE06 saddle search and single point, in our DFT code, 2 runs (154 atoms): 26 to 29 s each on one H100.", "r²SCAN relaxation and single point, in our DFT code, 3 runs (154 atoms): 167 to 257 s each on 8 vCPUs (AMD EPYC 9755).", "HSE06 relaxation and single point, in our DFT code, 2 runs (154 atoms): 19 to 21 s each on one H100.", "the whole cell's rough r²SCAN force constants, by finite differences, in our DFT code, 5 runs (154 atoms): 9,810 to 27,968 s each on 4 vCPUs (AMD EPYC, Intel Xeon).", "HSE06 saddle search and single point, in our DFT code (154 atoms): 776 s on 16 vCPUs (Intel Xeon).", "HSE06 relaxation and single point, in our DFT code (154 atoms): 748 s on 16 vCPUs (AMD EPYC 9755).", "single points in HSE06, DD-PBE0, HISS, with the search for lower states, in our DFT code (154 atoms): 1,002 s on 16 vCPUs (AMD EPYC 9755)."]}